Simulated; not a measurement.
{"series": "Ordered monolayers: R = 1H,1H,2H,2H-perfluorodecyl; hydroxylated monoclinic ZrO₂(-111), with 4.5 bridging OH per nm²; 2.25 molecules per nm²", "what_changes": "the head", "about": "These values are gathered from the members' own records, and the series may have further members that aren't given here. A pair of members is compared in the methods that have both. The methods disagree on it if two put it in opposite orders, each by more than any stated margin, and it's otherwise too close to tell if one is within that margin. Signs are counted likewise. A percentage is null where the mean size is within the margin. Agreement between methods doesn't show that they're right.", "quantities": [{"quantity": "the energy of the equation, per molecule, in eV", "methods_and_checks": ["Plane-wave PAW DFT in VASP 6.6.1, at 0 K with no vibrations. rev-vdW-DF2 relaxed the structures, and r²SCAN+rVV10, optB88-vdW and BEEF-vdW are single points on those. These calculations missed our marks against measured monolayers, as their changes of work function are off by 69 to 87%, mostly too negative, and their energies are unchecked. A second, harder search of 55 random layers found a packing over 0.1 eV lower for 3 of them, by up to 0.3 eV (16%). It moved their changes of work function, which depend strongly on the packing, by about 0.14 eV (12%) on average, and by up to 1.6 eV."], "members": [{"member": "O–H* + R–Si(OH)₃ → O–Si(OH)₂R* + H₂O", "note": "Protons moved as it relaxed. In each cell the molecules have given 1 to the face, where by the equation they give none. The values are of the relaxed structure. Protons have made water of 1 of the face's own O in each cell, which stays in the layer. One of the face's O has moved by 1.0 Å under the layer, and the values include that change of the face.", "rev-vdW-DF2": -2.18, "r²SCAN+rVV10": -2.43, "optB88-vdW": -2.68, "BEEF-vdW": -1.97}, {"member": "O–H* + R–SiMe₂(NMe₂) → O–SiMe₂R* + HNMe₂", "rev-vdW-DF2": -1.46, "r²SCAN+rVV10": -1.69, "optB88-vdW": -2.0, "BEEF-vdW": -1.6}], "agreement": {"margin": 0.1, "all methods": {"on_each_member's_sign": {"agree": 2, "disagree": 0}, "on_each_pair's_order": {"agree": 1, "disagree": 0}}, "r²SCAN+rVV10 against rev-vdW-DF2": {"on_each_member's_sign": {"agree": 2, "disagree": 0}, "on_each_pair's_order": {"agree": 1, "disagree": 0}, "mean_difference": -0.24, "mean_absolute_difference_as_percent_of_the_mean_size": 13.2, "mean_absolute_difference_in_changes_between_members_as_percent_of_their_mean_size": 2.8}, "optB88-vdW against rev-vdW-DF2": {"on_each_member's_sign": {"agree": 2, "disagree": 0}, "on_each_pair's_order": {"agree": 1, "disagree": 0}, "mean_difference": -0.52, "mean_absolute_difference_as_percent_of_the_mean_size": 28.6, "mean_absolute_difference_in_changes_between_members_as_percent_of_their_mean_size": 5.6}, "BEEF-vdW against rev-vdW-DF2": {"on_each_member's_sign": {"agree": 2, "disagree": 0}, "on_each_pair's_order": {"agree": 1, "disagree": 0}, "mean_difference": 0.035, "mean_absolute_difference_as_percent_of_the_mean_size": 9.6, "mean_absolute_difference_in_changes_between_members_as_percent_of_their_mean_size": 48.6}}}, {"quantity": "the change of work function, in eV", "methods_and_checks": ["Plane-wave PAW DFT in VASP 6.6.1, at 0 K with no vibrations. rev-vdW-DF2 relaxed the structures, and r²SCAN+rVV10, optB88-vdW and BEEF-vdW are single points on those. These calculations missed our marks against measured monolayers, as their changes of work function are off by 69 to 87%, mostly too negative, and their energies are unchecked. A second, harder search of 55 random layers found a packing over 0.1 eV lower for 3 of them, by up to 0.3 eV (16%). It moved their changes of work function, which depend strongly on the packing, by about 0.14 eV (12%) on average, and by up to 1.6 eV."], "members": [{"member": "O–H* + R–Si(OH)₃ → O–Si(OH)₂R* + H₂O", "note": "Protons moved as it relaxed. In each cell the molecules have given 1 to the face, where by the equation they give none. The values are of the relaxed structure. Protons have made water of 1 of the face's own O in each cell, which stays in the layer. One of the face's O has moved by 1.0 Å under the layer, and the values include that change of the face.", "rev-vdW-DF2": 0.33, "r²SCAN+rVV10": 0.39, "optB88-vdW": 0.34, "BEEF-vdW": 0.38}, {"member": "O–H* + R–SiMe₂(NMe₂) → O–SiMe₂R* + HNMe₂", "rev-vdW-DF2": 0.34, "r²SCAN+rVV10": 0.37, "optB88-vdW": 0.34, "BEEF-vdW": 0.37}], "agreement": {"margin": 0.3, "all methods": {"on_each_member's_sign": {"agree": 2, "disagree": 0}, "on_each_pair's_order": {"agree": 0, "disagree": 0, "too_close_to_tell": 1}}, "r²SCAN+rVV10 against rev-vdW-DF2": {"on_each_member's_sign": {"agree": 2, "disagree": 0}, "on_each_pair's_order": {"agree": 0, "disagree": 0, "too_close_to_tell": 1}, "mean_difference": 0.045, "mean_absolute_difference_as_percent_of_the_mean_size": 13.4, "mean_absolute_difference_in_changes_between_members_as_percent_of_their_mean_size": null}, "optB88-vdW against rev-vdW-DF2": {"on_each_member's_sign": {"agree": 2, "disagree": 0}, "on_each_pair's_order": {"agree": 0, "disagree": 0, "too_close_to_tell": 1}, "mean_difference": 0.005, "mean_absolute_difference_as_percent_of_the_mean_size": 1.5, "mean_absolute_difference_in_changes_between_members_as_percent_of_their_mean_size": null}, "BEEF-vdW against rev-vdW-DF2": {"on_each_member's_sign": {"agree": 2, "disagree": 0}, "on_each_pair's_order": {"agree": 0, "disagree": 0, "too_close_to_tell": 1}, "mean_difference": 0.04, "mean_absolute_difference_as_percent_of_the_mean_size": 11.9, "mean_absolute_difference_in_changes_between_members_as_percent_of_their_mean_size": null}}}]}